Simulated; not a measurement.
{"material": "I4₁md NbP(001) on I4/mcm Ba₃SiO₅(001)", "family": "metals on semiconductors and insulators", "design": {"substrate": "Ba3SiO5", "film": "NbP", "fit": 1}, "method": "One abrupt interface between two stoichiometric slabs in vacuum, at 0 K, with the film strained to the substrate. The bulk runs that line the slabs up are on that build too, but HSE06's edges are from an earlier one, and keep the places that they have there against the middle of r²SCAN+rVV10's gap. Indices are on the axes of each space group's standard setting. Each crystal was relaxed beforehand in r²SCAN+rVV10 in VASP. The learned potential PET-MAD ranked its faces and endings, and with D3 chose the arrangement, and but for magnetic metals and some other magnets set the film's thinning and inner displacements and each slab's far face, which DFT holds as they are. On earlier builds of our DFT code (PAW, 480 eV, dipole correction), r²SCAN+rVV10 first relaxed up to 6 Å on each side of the interface, and the same atoms of each slab alone, for up to three pairs of endings. The reported pair is the one that then had the highest work of separation less the cost of its two cuts, which is the potential's less what the bare slabs gain in DFT. The (001) of NbP is cut with its metal outermost. Wherever its bare slab's outer plane isn't yet wholly of P, the method starts that slab again with its outer bilayer slid and turned over, so that each Nb lies over an atom of P in the next bilayer, and each P over one of Nb. The film is then joined to the substrate again. PET-MAD, with D3, tries 48 placings of the two relaxed slabs as rigid bodies, though not with the film mirrored, which would differ here, and r²SCAN+rVV10 relaxes the best. That cell ends 0.67 J/m² below the first, so it's reported, and its positions from the learned potential are that placing's. In the reported joined cell, NbP's outer plane is partly of Nb and partly of P. The other bare slab is the search's own, and may not be its lowest. Band edges are those of the unstrained bulk crystals in HSE06, plus any spin–orbit shift, lined up by the atoms' potentials in each slab's middle, and followed to the interface along any field there. The spin–orbit shifts of Ba₃SiO₅ are from r²SCAN in VASP.", "check_against_measurements": {"summary": "The barriers were compared with published measurements on 249 pairs, whatever face was measured and with a pair's two barriers related by its measured gap, and were 0.45 eV off for electrons and 0.53 for holes (root mean square), with the largest misses on wide gaps. Their differences between two substrates under one metal beat predicting none, though for electrons only narrowly without the gaps of over 5 eV, but those between two metals on one substrate didn't: they were 0.44 eV off against 0.38, though 70% of those measured at 0.2 eV or more had the right sign. The works were compared with those of 62 pairs, mostly from liquid drops on ceramics or glass and then raised by 28% (the median by which the solid metals' calculated surface energies exceed their liquids' measured surface tensions), and were 0.76 J/m² too high on average, most of all on nitrides, SiC and diamond, and their differences were worse than predicting none (1.04 against 0.54 J/m²). The dipole is unchecked. Where two metals' barriers were calculated to differ by 0.65 eV or more, the measured difference was typically a third of that, so a ranking of metals is the calculation's, and may not hold in real contacts. The 25 electron barriers that were calculated at 0.6 eV or less, with 1.5 eV or more for holes, were 0.5 eV too low on average. About a fifth of the library was added after this comparison: most of its magnets, ordered alloys and semimetals, every crystal of over 24 atoms, and those with Pr, Nd or a noble gas. Eleven electron barriers with those metals, seven of them Cr's, were then 0.77 eV off, or 0.43 without Cr on BN, which was 2.2 eV too low. Three more were stopped unfinished.", "properties": {"electron barrier": {"bar": "missed, with an error in a change of substrate of 0.63 eV, against a bar of 0.40 and 1.31 for predicting no change", "least_change_taken_as_resolved": "0.65 eV"}, "hole barrier": {"bar": "missed, with an error in a change of substrate of 0.80 eV, against a bar of 0.40 and 1.71 for predicting no change", "least_change_taken_as_resolved": "0.8 eV"}}, "failed": {"a barrier's change between two metals on one substrate": "an error of 0.44 eV, against a bar of 0.40 and 0.38 for predicting no change", "work of separation": "an error in a change of 1.04 J/m², against a bar of 0.45 and 0.54 for predicting no change"}}, "known_limit": "Against measurements of liquid metals on crystals with a gap, this method's works of separation did worse than predicting no change. They are those of ideal, clean faces, and can be many times the measured ones, above all on diamond, SiC and nitrides. Our DFT code often warns that a k-mesh, which is shifted off Γ, lacks the crystal's symmetry. For 107 bulk crystals with that warning, the HSE06 gaps were within 0.1 eV of VASP's. Its effect on the slabs is untested.", "warnings": ["Nothing tests how far the two crystals would react in time, or whether this interface could be grown. Other faces, endings or oxygen contents can give very different values."], "caution": "Some of these results are doubtful; see the notes after them.", "substrate": {"formula": "Ba3SiO5", "space_group": "I4/mcm", "lattice_lengths_A": [7.252, 7.252, 11.241], "face": "(001)", "cells_in_the_ending": 1, "outer_planes_before_relaxing": "Ba₂O, O₄ at 1.8 Å, Ba₂Si₂ at 2.8 Å (the cut goes through a plane of Ba₄O₂, and leaves it partly filled, with Ba₂O)", "on_the_relaxed_bare_face": "each element's outermost atom lies at a depth of 0.0 Å for O, 0.1 Å for Ba and 2.6 Å for Si", "hse06_gap_eV": 4.94, "r2scan_rvv10_gap_without_spin_orbit_coupling_eV": 3.92, "spin_orbit_coupling_included": true, "bare_ionisation_energy_eV": 2.89, "bare_electron_affinity_eV": -2.05}, "film": {"formula": "NbP", "space_group": "I4_1md", "lattice_lengths_A": [3.334, 3.334, 11.399], "face": "(001)", "cells_in_the_ending": 1, "outer_planes_before_relaxing": "Nb, P at 0.9 Å, Nb at 2.8 Å", "on_the_relaxed_bare_face": "each element's outermost atom lies at a depth of 0.0 Å for P and 0.9 Å for Nb", "note": "The lattice lengths are the unstrained crystal's, and the bare levels the strained film's.", "bare_work_function_eV": 4.6}, "fit": "5 cells of NbP(001) on 1 of Ba₃SiO₅(001), with [120] along [100], in 52.6 Å² and 122 atoms; the film is strained by −2.7% and −2.7% in the plane and +2.6% along its normal", "values": {"electron_barrier_eV": null, "hole_barrier_eV": null, "work_of_separation_J_per_m2": null, "shortest_distance_across_A": null, "interface_dipole_eV": null}, "standard_errors": {}, "definitions": {"electron_barrier_eV": "The substrate's conduction edge less the Fermi level.", "hole_barrier_eV": "The Fermi level less the substrate's valence edge.", "work_of_separation_J_per_m2": "The energy to part the interface into two relaxed slabs, with the film still strained.", "shortest_distance_across_A": "The shortest distance between an atom of the substrate and one of the film.", "interface_dipole_eV": "How far joining raises the film's levels against the substrate's, from where a common vacuum level puts them."}, "search": ["Ba₃SiO₅ ends, before relaxing and in one cell of its face, in Ba₂O, O₄ at 1.8 Å, Ba₂Si₂ at 2.8 Å (the cut goes through a plane of Ba₄O₂, and leaves it partly filled, with Ba₂O)", "NbP ends, before relaxing and in one cell of its face, in Nb, P at 0.9 Å, Nb at 2.8 Å"], "other_endings": [], "bonding": null, "structure": {"cell_A": [[7.252, 0.0, 0.0], [0.0, 7.252, 0.0], [0.0, 0.0, 51.2]], "symbols": "Ba Ba O O O O O Ba Ba Si Si O O O O Ba Ba Ba Ba O O O O O O Ba Ba Si Si O O O O Ba Ba Ba Ba O O O O O O Ba Ba Si Si O O O O Ba Ba Ba Ba O O O O O O Ba Ba Si Si O O O O Ba Ba O P Nb P Nb P Nb P Nb P Nb P Nb P Nb P Nb P Nb P Nb P Nb P Nb P Nb P Nb P Nb P Nb P Nb P Nb P Nb P Nb P Nb P Nb P Nb P Nb P Nb", "substrate_atoms": 72, "positions_from_the_learned_potential_A": [[6.09, 1.93, 6.94], [1.16, 5.32, 6.94], [7.24, 7.24, 6.88], [4.51, 1.06, 8.65], [6.27, 4.45, 8.54], [2.74, 6.19, 8.64], [0.99, 2.77, 8.56], [0.0, 0.0, 9.67], [3.63, 3.63, 9.61], [0.0, 3.62, 9.54], [3.63, 7.25, 9.52], [6.38, 2.66, 10.55], [4.6, 6.38, 10.55], [0.88, 4.6, 10.54], [2.65, 0.86, 10.55], [2.31, 5.93, 12.35], [4.94, 1.32, 12.35], [1.32, 2.31, 12.35], [5.93, 4.94, 12.35], [3.63, 3.63, 12.35], [0.0, 0.0, 12.35], [0.93, 4.55, 14.18], [2.7, 0.93, 14.18], [6.32, 2.7, 14.18], [4.55, 6.32, 14.18], [3.63, 3.63, 15.16], [0.0, 0.0, 15.16], [3.63, 0.0, 15.16], [0.0, 3.63, 15.16], [2.7, 6.32, 16.15], [0.93, 2.7, 16.15], [4.55, 0.93, 16.15], [6.32, 4.55, 16.15], [5.93, 2.31, 17.98], [1.32, 4.94, 17.98], [4.94, 5.93, 17.98], [2.31, 1.32, 17.98], [0.0, 0.0, 17.98], [3.63, 3.63, 17.98], [4.55, 0.93, 19.8], [6.32, 4.55, 19.8], [2.7, 6.32, 19.8], [0.93, 2.7, 19.8], [0.0, 0.0, 20.79], [3.63, 3.63, 20.79], [0.0, 3.63, 20.79], [3.63, 0.0, 20.79], [6.32, 2.7, 21.77], [4.55, 6.32, 21.77], [0.93, 4.55, 21.77], [2.7, 0.93, 21.77], [2.32, 5.93, 23.6], [4.94, 1.32, 23.6], [1.31, 2.33, 23.61], [5.94, 4.93, 23.62], [3.63, 3.62, 23.52], [7.25, 7.25, 23.72], [1.0, 4.46, 25.41], [2.83, 1.03, 25.42], [6.26, 2.79, 25.41], [4.41, 6.2, 25.45], [3.63, 3.61, 26.29], [0.0, 0.0, 26.36], [3.62, 0.0, 26.44], [0.01, 3.63, 26.44], [2.55, 6.54, 27.45], [0.87, 2.54, 27.31], [4.67, 0.76, 27.43], [6.39, 4.7, 27.32], [4.8, 5.59, 28.96], [2.44, 1.67, 28.98], [3.62, 3.63, 29.04], [1.29, 6.45, 44.32], [0.57, 1.37, 43.36], [2.75, 5.72, 41.41], [2.02, 0.64, 40.4], [2.02, 4.27, 38.49], [1.29, 6.44, 37.5], [0.57, 4.99, 35.58], [7.1, 7.17, 34.66], [2.74, 5.72, 31.91], [4.92, 6.44, 32.8], [2.75, 2.1, 44.32], [2.02, 4.27, 43.36], [4.2, 1.37, 41.41], [3.47, 3.54, 40.4], [3.47, 7.17, 38.49], [2.74, 2.09, 37.5], [2.02, 0.64, 35.58], [1.29, 2.82, 34.66], [4.19, 1.37, 31.91], [6.37, 2.09, 32.8], [5.65, 0.65, 44.32], [4.92, 2.82, 43.36], [7.1, 7.17, 41.41], [6.37, 2.09, 40.4], [6.37, 5.72, 38.49], [5.64, 0.64, 37.5], [4.92, 6.44, 35.58], [4.19, 1.37, 34.66], [7.1, 7.17, 31.91], [3.47, 3.54, 32.8], [7.1, 3.55, 44.32], [6.37, 5.72, 43.36], [1.3, 2.82, 41.41], [0.57, 4.99, 40.4], [0.57, 1.37, 38.49], [7.1, 3.54, 37.5], [6.37, 2.09, 35.58], [5.64, 4.27, 34.66], [1.29, 2.82, 31.91], [0.57, 4.99, 32.8], [4.2, 5.0, 44.32], [3.47, 7.17, 43.36], [5.65, 4.27, 41.41], [4.92, 6.44, 40.4], [4.92, 2.82, 38.49], [4.19, 4.99, 37.5], [3.47, 3.54, 35.58], [2.74, 5.72, 34.66], [5.65, 4.27, 31.91], [2.02, 0.64, 32.8]], "relaxed_positions_A": [[6.09, 1.93, 6.94], [1.16, 5.32, 6.94], [7.24, 7.24, 6.88], [4.51, 1.06, 8.65], [6.27, 4.45, 8.54], [2.74, 6.19, 8.64], [0.99, 2.77, 8.56], [0.0, 0.0, 9.67], [3.63, 3.63, 9.61], [0.0, 3.62, 9.54], [3.63, 7.25, 9.52], [6.38, 2.66, 10.55], [4.6, 6.38, 10.55], [0.88, 4.6, 10.54], [2.65, 0.86, 10.55], [2.31, 5.93, 12.35], [4.94, 1.32, 12.35], [1.32, 2.31, 12.35], [5.93, 4.94, 12.35], [3.63, 3.63, 12.35], [0.0, 0.0, 12.35], [0.93, 4.55, 14.18], [2.7, 0.93, 14.18], [6.32, 2.7, 14.18], [4.55, 6.32, 14.18], [3.63, 3.63, 15.16], [0.0, 0.0, 15.16], [3.63, 0.0, 15.16], [0.0, 3.63, 15.16], [2.7, 6.32, 16.15], [0.93, 2.7, 16.15], [4.55, 0.93, 16.15], [6.32, 4.55, 16.15], [5.93, 2.31, 17.98], [1.32, 4.94, 17.98], [4.94, 5.93, 17.98], [2.31, 1.32, 17.98], [0.0, 0.0, 17.98], [3.63, 3.63, 17.98], [4.55, 0.93, 19.8], [6.32, 4.55, 19.8], [2.7, 6.32, 19.8], [0.93, 2.7, 19.8], [0.0, 0.0, 20.79], [3.63, 3.63, 20.79], [0.0, 3.63, 20.79], [3.63, 0.0, 20.79], [6.32, 2.7, 21.77], [4.55, 6.32, 21.77], [0.93, 4.55, 21.77], [2.7, 0.93, 21.77], [2.31, 5.93, 23.61], [4.93, 1.31, 23.61], [1.3, 2.32, 23.63], [5.94, 4.92, 23.62], [3.61, 3.62, 23.65], [7.25, 7.25, 23.7], [0.92, 4.51, 25.4], [2.76, 0.97, 25.42], [6.28, 2.72, 25.4], [4.5, 6.28, 25.4], [3.61, 3.61, 26.31], [-0.02, -0.02, 26.32], [3.62, -0.02, 26.42], [-0.02, 3.61, 26.43], [2.64, 6.36, 27.4], [0.93, 2.59, 27.28], [4.6, 0.82, 27.43], [6.28, 4.62, 27.29], [4.91, 5.75, 29.05], [2.27, 1.43, 29.04], [3.55, 3.59, 29.83], [1.34, 6.49, 44.23], [0.62, 1.41, 43.27], [2.8, 5.76, 41.32], [2.07, 0.68, 40.31], [2.07, 4.31, 38.4], [1.34, 6.48, 37.4], [0.6, 5.02, 35.48], [7.14, 7.2, 34.58], [2.77, 5.95, 31.7], [4.98, 6.44, 32.77], [2.79, 2.13, 44.23], [2.07, 4.31, 43.27], [4.25, 1.41, 41.32], [3.52, 3.58, 40.31], [3.52, 7.21, 38.4], [2.79, 2.13, 37.4], [2.08, 0.66, 35.48], [1.37, 2.86, 34.54], [4.26, 1.23, 31.75], [6.36, 2.11, 32.73], [5.7, 0.68, 44.23], [4.97, 2.86, 43.27], [7.15, 7.21, 41.32], [6.42, 2.13, 40.31], [6.42, 5.76, 38.4], [5.69, 0.68, 37.4], [4.96, 6.5, 35.48], [4.24, 1.43, 34.54], [7.14, 7.2, 31.68], [3.53, 3.59, 31.71], [7.15, 3.59, 44.23], [6.42, 5.76, 43.27], [1.35, 2.86, 41.32], [0.62, 5.03, 40.31], [0.62, 1.4, 38.4], [7.14, 3.58, 37.4], [6.44, 2.13, 35.48], [5.67, 4.3, 34.54], [1.2, 2.83, 31.81], [0.69, 5.05, 32.72], [4.25, 5.04, 44.23], [3.52, 7.21, 43.27], [5.7, 4.31, 41.32], [4.97, 6.48, 40.31], [4.97, 2.86, 38.4], [4.24, 5.03, 37.4], [3.52, 3.58, 35.52], [2.8, 5.73, 34.54], [5.85, 4.33, 31.84], [2.05, 0.72, 32.77]], "largest_force_eV_per_A": 0.044}, "notes_on_the_results": {"warnings": ["The slab of Ba₃SiO₅ carries a field. The values are less sure for that.", "Alone, the slab of Ba₃SiO₅ has states deep in its gap, as a face that isn't fully reconstructed does. Its bare levels, the dipole and the work may therefore be far from a real surface's, and so may the line-up where the crystals hardly bond.", "The joined cell has rearranged, moving an atom of Nb in NbP by 2.0 Å, and another search could end elsewhere.", "Alone, the slab of NbP has rearranged, moving an atom of Nb by 2.0 Å. Its bare levels are that slab's, and the work is measured against it.", "The new slab is one more start, and not a search of the face's reconstructions, and the second joined cell is one more placing. A lower joined cell would have a higher work, and could have another line-up and dipole. The comparison with measurements had each search's own bare slabs and joined cell, so it doesn't test a work that is found this way."], "why_null": "Values of electron_barrier_eV, hole_barrier_eV, work_of_separation_J_per_m2, shortest_distance_across_A, interface_dipole_eV and bonding that aren't known to be sound are left out."}, "run_times": ["structure search with the learned potential PET-MAD and D3 (122 atoms): 250 s on 16 vCPUs (AMD EPYC).", "r²SCAN+rVV10 potentials and edges of a bulk crystal in our DFT code (18 atoms): 9 s on 16 vCPUs (AMD EPYC).", "HSE06 band edges of a bulk crystal in our DFT code (18 atoms): 22 s on 16 vCPUs (Intel Xeon).", "r²SCAN+rVV10 relaxation of a slab in our DFT code (122 atoms): 2,210 s on 16 vCPUs (Intel Xeon).", "r²SCAN+rVV10 single point of a slab in our DFT code (122 atoms): 1,067 s on 60 vCPUs (Intel Xeon).", "r²SCAN+rVV10 relaxation of a slab in our DFT code, 2 runs (50 to 72 atoms): 86 to 88 s each on 16 vCPUs (Intel Xeon).", "r²SCAN+rVV10 single point of a slab in our DFT code, 2 runs (50 to 72 atoms): 111 to 177 s each on 16 vCPUs (Intel Xeon).", "r²SCAN+rVV10 single point of a slab in our DFT code, 2 runs (122 atoms): 179 to 533 s each on 32 vCPUs (AMD EPYC, Intel Xeon).", "r²SCAN+rVV10 single point of a slab in our DFT code, 3 runs (50 to 72 atoms): 106 to 151 s each on 16 vCPUs (AMD EPYC, Intel Xeon).", "potentials and band edges of a bulk crystal in our DFT code, in r²SCAN+rVV10 (18 atoms): 51 s on 16 vCPUs (Intel Xeon).", "r²SCAN+rVV10 relaxation of a slab in our DFT code (50 atoms): 67 s on 8 vCPUs (AMD EPYC).", "search of a film's placings with the learned potential PET-MAD and D3 (122 atoms): 47 s on 16 vCPUs (Intel Xeon).", "r²SCAN+rVV10 relaxation of a slab in our DFT code (122 atoms): 296 s on 16 vCPUs (AMD EPYC).", "HSE06 band edges of Ba₃SiO₅, at listed points and over the zone, in our DFT code (18 atoms): 20 s on 16 vCPUs (AMD EPYC)."]}